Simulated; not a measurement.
{"formula": "Ca3Ni2Al2", "space_group": "Pbcm", "property": "plasma frequency and Fermi velocity", "method": {"name": "r²SCAN", "program": "The DFT code and BoltzTraP2 26.3.1", "known_error": "In our tests on 28 metals, its plasma frequencies missed the measured ones by 13% in the median and were mostly too high, most of all in the magnets Fe and FeSn, at 1.7 and 2.6 times the measured."}, "notes": ["BoltzTraP2 interpolated the bands from 2880 irreducible k-points. The sums over the Fermi surface are at 300 K, without spin–orbit coupling. The plasma frequency is Drude's, unscreened. All electrons are taken to have one mean free path λ, which isn't calculated. Correlations that make electrons heavier are left out."], "values": {"plasma_frequency_eV": 1.92, "rms_fermi_velocity_1e5_m_per_s": 2.25, "resistivity_times_mean_free_path_1e-16_ohm_m2": 33.9, "lowest_plasma_frequency_eV": 1.23, "highest_plasma_frequency_eV": 2.4, "resistivity_times_mean_free_path_along_best_axis_1e-16_ohm_m2": 24.5, "resistivity_times_mean_free_path_along_worst_axis_1e-16_ohm_m2": 65.5}, "structure": {"cell": {"a": 5.839, "b": 7.965, "c": 13.136}, "sites": [["Ca", "4d", 0.1451, 0.2327, 0.25], ["Ca", "8e", 0.3552, 0.6066, 0.5971], ["Ni", "8e", 0.1221, 0.526, 0.087], ["Al", "4c", 0.1065, 0.25, 0], ["Al", "4d", 0.3192, 0.5811, 0.25]], "relaxed_in": "r²SCAN", "starting_structure": "a guess, made by putting other elements into a known structure and scaling its cell"}, "ground_state": {"method": "r²SCAN", "program": "dft", "energy_above_hull_meV_per_atom": 96, "magnetic_order": "none"}, "notes_on_the_results": {"notes": ["The plasma frequency is 2.40 eV along b, 1.94 along c and 1.23 along a, with a root mean square of 1.92. On their own k-mesh, these sums have 0.61 states per eV and atom at the Fermi level.", "The resistivity times λ is 24.5 × 10⁻¹⁶ Ω m² along b, 30.8 along c and 65.5 along a, with a harmonic mean of 33.9."]}, "run_times": {"this_property": ["r²SCAN single point with band energies, 16 runs (28 atoms, 105 k-points): from 32 s (bands at 30 k-points) to 3.0 min (bands at 576 k-points) on 16 vCPUs (Intel Xeon), summing to 30 min.", "BoltzTraP2, band interpolation and Boltzmann transport, 6 runs (28 atoms): from 2 s (12 bands, 30 irreducible k-points) to 52 s (14 bands, 2,880 irreducible k-points) on 4 vCPUs (Intel Xeon), summing to 73 s.", "Together these used 8.0 vCPU-hours."]}}